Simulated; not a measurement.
{"series": "Light impurities in C49 TiSi₂, at Si vacancies", "what_changes": "the guest", "about": "These values are gathered from the members' own records, and the series may have further members that aren't given here. A pair of members is compared in the methods that have both. The methods disagree on it if two put it in opposite orders, each by more than any stated margin, and it's otherwise too close to tell if one is within that margin. Signs are counted likewise. A percentage is null where the mean size is within the margin. Agreement between methods doesn't show that they're right.", "quantities": [{"quantity": "the static solution energy from the guest's element, with the removed atom going to its own pure element, in eV", "methods_and_checks": ["Calculated in VASP, in an ideal crystal, at r²SCAN's structures, which began from learned potentials' searches. The other methods are single points. We found no sound measurement for this sort of guest and host, so these values are unchecked."], "members": [{"member": "H", "note": "The guest's element is taken as H₂ gas. Si has 2 kinds of site, and its lowest vacancy found is on the Wyckoff site 4c with or without the guest.", "r²SCAN": 0.81, "r²SCAN+rVV10": 0.85, "PBEsol": 0.99, "RPBE": 0.95}, {"member": "He", "note": "The guest's element is taken as He gas. Si has 2 kinds of site, and its lowest vacancy found is on the Wyckoff site 4c with or without the guest.", "r²SCAN": 2.42, "r²SCAN+rVV10": 2.5, "PBEsol": 2.75, "RPBE": 2.47}, {"member": "B", "note": "The guest's element is taken as α-rhombohedral B. Si has 2 kinds of site, and its lowest vacancy found is on the Wyckoff site 4c with or without the guest.", "r²SCAN": 0.33, "r²SCAN+rVV10": 0.35, "PBEsol": 0.57, "RPBE": 0.4}, {"member": "C", "note": "The guest's element is taken as diamond, which is not its standard state. Si has 2 kinds of site, and its lowest vacancy found is on the Wyckoff site 4c with or without the guest.", "r²SCAN": 1.99, "r²SCAN+rVV10": 2.02, "PBEsol": 2.24, "RPBE": 1.98}, {"member": "N", "note": "The guest's element is taken as N₂ gas. Si has 2 kinds of site, and its lowest vacancy found is on the Wyckoff site 4c with or without the guest.", "r²SCAN": 1.23, "r²SCAN+rVV10": 1.23, "PBEsol": 1.47, "RPBE": 1.63}, {"member": "O", "note": "The guest's element is taken as O₂ gas. Si has 2 kinds of site, and its lowest vacancy found is on the Wyckoff site 4c with or without the guest.", "r²SCAN": -1.17, "r²SCAN+rVV10": -1.17, "PBEsol": -0.71, "RPBE": -0.74}, {"member": "F", "note": "The guest's element is taken as F₂ gas. Si has 2 kinds of site, and its lowest vacancy found is on the Wyckoff site 4c with or without the guest.", "r²SCAN": -1.34, "r²SCAN+rVV10": -1.33, "PBEsol": -0.77, "RPBE": -0.83}, {"member": "P", "note": "The guest's element is taken as P₂ gas, which is not its standard state. In the lowest interstitial at least one of the host's atoms has left its own site, which may take a high barrier. The values assume that such an atom stays near, though it may go off altogether and leave the guest with a vacancy. By the quicker settings, the guest in the undisturbed crystal lies about 0.9 eV higher, and would have a higher solution energy, a stronger binding to vacancies and perhaps a lower barrier, by up to that much. Si has 2 kinds of site, and its lowest vacancy found is on the Wyckoff site 4c with or without the guest. Its own record lists a doubt.", "r²SCAN": -1.03, "r²SCAN+rVV10": -1.2, "PBEsol": -1.21, "RPBE": -0.66}, {"member": "S", "note": "The guest's element is taken as S₂ gas, which is not its standard state. Si has 2 kinds of site, and its lowest vacancy found is on the Wyckoff site 4c alone, and on another site 4c with the guest, so the binding energy includes that move.", "r²SCAN": 0.28, "r²SCAN+rVV10": 0.13, "PBEsol": 0.07, "RPBE": 0.58}, {"member": "Cl", "note": "The guest's element is taken as Cl₂ gas. Si has 2 kinds of site, and its lowest vacancy found is on the Wyckoff site 4c alone, and on another site 4c with the guest, so the binding energy includes that move.", "r²SCAN": 2.26, "r²SCAN+rVV10": 2.15, "PBEsol": 2.26, "RPBE": 2.49}, {"member": "Ar", "note": "The guest's element is taken as Ar gas. In the lowest interstitial at least one of the host's atoms has left its own site, which may take a high barrier. The values assume that such an atom stays near, though it may go off altogether and leave the guest with a vacancy. Si has 2 kinds of site, and its lowest vacancy found is on the Wyckoff site 4c alone, and on another site 4c with the guest, so the binding energy includes that move. Its own record lists a doubt.", "r²SCAN": 6.9, "r²SCAN+rVV10": 6.83, "PBEsol": 6.85, "RPBE": 7.01}, {"member": "Br", "note": "The guest's element is taken as Br₂ gas, which is not its standard state. In the lowest interstitial at least one of the host's atoms has left its own site, which may take a high barrier. The values assume that such an atom stays near, though it may go off altogether and leave the guest with a vacancy. Si has 2 kinds of site, and its lowest vacancy found is on the Wyckoff site 4c alone, and on another site 4c with the guest, so the binding energy includes that move. Its own record lists a doubt.", "r²SCAN": 3.07, "r²SCAN+rVV10": 2.94, "PBEsol": 2.9, "RPBE": 3.24}, {"member": "I", "note": "The guest's element is taken as I₂ gas, which is not its standard state. In the lowest interstitial at least one of the host's atoms has left its own site, which may take a high barrier. The values assume that such an atom stays near, though it may go off altogether and leave the guest with a vacancy. Si has 2 kinds of site, and its lowest vacancy found is on the Wyckoff site 4c alone, and on another site 4c with the guest, so the binding energy includes that move. Its own record lists a doubt.", "r²SCAN": 4.23, "r²SCAN+rVV10": 4.04, "PBEsol": 3.85, "RPBE": 4.32}], "agreement": {"margin": 0.03, "all methods": {"on_each_member's_sign": {"agree": 13, "disagree": 0}, "on_each_pair's_order": {"agree": 73, "disagree": 3, "too_close_to_tell": 2}}, "r²SCAN+rVV10 against r²SCAN": {"on_each_member's_sign": {"agree": 13, "disagree": 0}, "on_each_pair's_order": {"agree": 77, "disagree": 0, "too_close_to_tell": 1}, "mean_difference": -0.0492, "mean_absolute_difference_as_percent_of_the_mean_size": 3.7, "mean_absolute_difference_in_changes_between_members_as_percent_of_their_mean_size": 4.0}, "PBEsol against r²SCAN": {"on_each_member's_sign": {"agree": 13, "disagree": 0}, "on_each_pair's_order": {"agree": 75, "disagree": 2, "too_close_to_tell": 1}, "mean_difference": 0.0985, "mean_absolute_difference_as_percent_of_the_mean_size": 12.0, "mean_absolute_difference_in_changes_between_members_as_percent_of_their_mean_size": 12.6}, "RPBE against r²SCAN": {"on_each_member's_sign": {"agree": 13, "disagree": 0}, "on_each_pair's_order": {"agree": 76, "disagree": 1, "too_close_to_tell": 1}, "mean_difference": 0.22, "mean_absolute_difference_as_percent_of_the_mean_size": 10.6, "mean_absolute_difference_in_changes_between_members_as_percent_of_their_mean_size": 7.3}}}, {"quantity": "the static binding energy of an interstitial guest to the vacancy, positive where they attract, in eV", "methods_and_checks": ["Calculated in VASP, in an ideal crystal, at r²SCAN's structures, which began from learned potentials' searches. The other methods are single points. We found no sound measurement for this sort of guest and host, so these values are unchecked."], "members": [{"member": "H", "note": "Si has 2 kinds of site, and its lowest vacancy found is on the Wyckoff site 4c with or without the guest.", "r²SCAN": 1.02, "r²SCAN+rVV10": 1.05, "PBEsol": 1.09, "RPBE": 0.96}, {"member": "He", "note": "Si has 2 kinds of site, and its lowest vacancy found is on the Wyckoff site 4c with or without the guest.", "r²SCAN": 2.37, "r²SCAN+rVV10": 2.39, "PBEsol": 2.21, "RPBE": 2.22}, {"member": "B", "note": "Si has 2 kinds of site, and its lowest vacancy found is on the Wyckoff site 4c with or without the guest.", "r²SCAN": 2.67, "r²SCAN+rVV10": 2.79, "PBEsol": 2.86, "RPBE": 2.47}, {"member": "C", "note": "Si has 2 kinds of site, and its lowest vacancy found is on the Wyckoff site 4c with or without the guest.", "r²SCAN": 1.14, "r²SCAN+rVV10": 1.25, "PBEsol": 1.35, "RPBE": 1.0}, {"member": "N", "note": "Si has 2 kinds of site, and its lowest vacancy found is on the Wyckoff site 4c with or without the guest.", "r²SCAN": 0.58, "r²SCAN+rVV10": 0.59, "PBEsol": 0.61, "RPBE": 0.54}, {"member": "O", "note": "Si has 2 kinds of site, and its lowest vacancy found is on the Wyckoff site 4c with or without the guest.", "r²SCAN": 1.19, "r²SCAN+rVV10": 1.21, "PBEsol": 1.16, "RPBE": 1.21}, {"member": "F", "note": "Si has 2 kinds of site, and its lowest vacancy found is on the Wyckoff site 4c with or without the guest.", "r²SCAN": 2.38, "r²SCAN+rVV10": 2.44, "PBEsol": 2.5, "RPBE": 2.27}, {"member": "P", "note": "In the lowest interstitial at least one of the host's atoms has left its own site, which may take a high barrier. The values assume that such an atom stays near, though it may go off altogether and leave the guest with a vacancy. By the quicker settings, the guest in the undisturbed crystal lies about 0.9 eV higher, and would have a higher solution energy, a stronger binding to vacancies and perhaps a lower barrier, by up to that much. Si has 2 kinds of site, and its lowest vacancy found is on the Wyckoff site 4c with or without the guest. Its own record lists a doubt.", "r²SCAN": 5.22, "r²SCAN+rVV10": 5.35, "PBEsol": 5.54, "RPBE": 4.9}, {"member": "S", "note": "Si has 2 kinds of site, and its lowest vacancy found is on the Wyckoff site 4c alone, and on another site 4c with the guest, so the binding energy includes that move.", "r²SCAN": 4.71, "r²SCAN+rVV10": 4.83, "PBEsol": 4.82, "RPBE": 4.3}, {"member": "Cl", "note": "Si has 2 kinds of site, and its lowest vacancy found is on the Wyckoff site 4c alone, and on another site 4c with the guest, so the binding energy includes that move.", "r²SCAN": 4.42, "r²SCAN+rVV10": 4.52, "PBEsol": 4.47, "RPBE": 4.13}, {"member": "Ar", "note": "In the lowest interstitial at least one of the host's atoms has left its own site, which may take a high barrier. The values assume that such an atom stays near, though it may go off altogether and leave the guest with a vacancy. Si has 2 kinds of site, and its lowest vacancy found is on the Wyckoff site 4c alone, and on another site 4c with the guest, so the binding energy includes that move. Its own record lists a doubt.", "r²SCAN": 4.58, "r²SCAN+rVV10": 4.69, "PBEsol": 4.86, "RPBE": 4.37}, {"member": "Br", "note": "In the lowest interstitial at least one of the host's atoms has left its own site, which may take a high barrier. The values assume that such an atom stays near, though it may go off altogether and leave the guest with a vacancy. Si has 2 kinds of site, and its lowest vacancy found is on the Wyckoff site 4c alone, and on another site 4c with the guest, so the binding energy includes that move. Its own record lists a doubt.", "r²SCAN": 4.96, "r²SCAN+rVV10": 5.1, "PBEsol": 5.43, "RPBE": 4.7}, {"member": "I", "note": "In the lowest interstitial at least one of the host's atoms has left its own site, which may take a high barrier. The values assume that such an atom stays near, though it may go off altogether and leave the guest with a vacancy. Si has 2 kinds of site, and its lowest vacancy found is on the Wyckoff site 4c alone, and on another site 4c with the guest, so the binding energy includes that move. Its own record lists a doubt.", "r²SCAN": 5.19, "r²SCAN+rVV10": 5.32, "PBEsol": 5.58, "RPBE": 4.88}], "agreement": {"margin": 0.03, "all methods": {"on_each_member's_sign": {"agree": 13, "disagree": 0}, "on_each_pair's_order": {"agree": 74, "disagree": 2, "too_close_to_tell": 2}}, "r²SCAN+rVV10 against r²SCAN": {"on_each_member's_sign": {"agree": 13, "disagree": 0}, "on_each_pair's_order": {"agree": 75, "disagree": 1, "too_close_to_tell": 2}, "mean_difference": 0.0846, "mean_absolute_difference_as_percent_of_the_mean_size": 2.7, "mean_absolute_difference_in_changes_between_members_as_percent_of_their_mean_size": 2.7}, "PBEsol against r²SCAN": {"on_each_member's_sign": {"agree": 13, "disagree": 0}, "on_each_pair's_order": {"agree": 74, "disagree": 2, "too_close_to_tell": 2}, "mean_difference": 0.158, "mean_absolute_difference_as_percent_of_the_mean_size": 6.0, "mean_absolute_difference_in_changes_between_members_as_percent_of_their_mean_size": 10.0}, "RPBE against r²SCAN": {"on_each_member's_sign": {"agree": 13, "disagree": 0}, "on_each_pair's_order": {"agree": 75, "disagree": 1, "too_close_to_tell": 2}, "mean_difference": -0.191, "mean_absolute_difference_as_percent_of_the_mean_size": 6.2, "mean_absolute_difference_in_changes_between_members_as_percent_of_their_mean_size": 7.2}}}]}